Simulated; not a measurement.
{"solid": "VCl4", "about": "A crystal that was calculated as a possible film or rival in conductors' atomic layer deposition. It may be unstable, or no solid at these temperatures. It was relaxed from a database's structure, with no shaking. No other forms were searched, so this needn't be the lowest or the usual one.", "method": "Plane-wave PAW DFT, with no Hubbard U or spin–orbit coupling. rev-vdW-DF2 made the structures, and the other functionals are single points on those. Each energy had a search for lower electronic states, and is extrapolated to no smearing. optB88-vdW is close kin to rev-vdW-DF2, so their agreement shows little, and RPBE has no dispersion, which leaves layered and molecular crystals strained or unbound. Every functional's thermal terms come from rev-vdW-DF2's harmonic phonons (by phonopy), at a fixed volume, with no electronic, magnetic or configurational entropy. Melting, sublimation and other changes of phase are ignored.", "lab_check": "This sort of solid hasn't been checked against measurements here.", "formation_in_eV_an_atom": {"from": "solid V and Cl₂ as an ideal gas at 1 bar", "static_energy": {"rev-vdW-DF2": -1.296, "r²SCAN+rVV10": -1.458, "optB88-vdW": -1.382, "RPBE": -1.145}, "agreement_on_that": "The methods agree on the sign, and range over 0.31 eV an atom, or 24% of their mean.", "enthalpy_at_298_K": {"rev-vdW-DF2": -1.278, "r²SCAN+rVV10": -1.44, "optB88-vdW": -1.364, "RPBE": -1.128}, "free_energy_at_200_°C": {"rev-vdW-DF2": -1.013, "r²SCAN+rVV10": -1.174, "optB88-vdW": -1.099, "RPBE": -0.862}, "free_energy_at_300_°C": {"rev-vdW-DF2": -0.959, "r²SCAN+rVV10": -1.121, "optB88-vdW": -1.045, "RPBE": -0.808}, "free_energy_at_400_°C": {"rev-vdW-DF2": -0.906, "r²SCAN+rVV10": -1.067, "optB88-vdW": -0.992, "RPBE": -0.755}}, "in_rev-vdW-DF2": {"space_group": "P2_1/c (14)", "begun_in": "P-1", "volume_in_Å³_an_atom": 28.58, "shortest_distances_in_Å": {"Cl–V": 2.137}, "structure": {"cell": {"a_Å": 6.393, "b_Å": 9.499, "c_Å": 9.632, "alpha": 77.718, "beta": 90.001, "gamma": 90.001}, "fractional_positions": "V 0.0747 0.7499 0.3663; V 0.5747 0.2501 0.1337; V 0.9253 0.2501 0.6337; V 0.4253 0.7499 0.8663; Cl 0.3908 0.6892 0.4230; Cl 0.8907 0.3108 0.0770; Cl 0.6092 0.3108 0.5770; Cl 0.1093 0.6892 0.9230; Cl 0.9184 0.8092 0.5415; Cl 0.4183 0.1909 0.9584; Cl 0.0816 0.1908 0.4585; Cl 0.5817 0.8091 0.0416; Cl 0.9138 0.5750 0.3051; Cl 0.4138 0.4249 0.1949; Cl 0.0862 0.4250 0.6949; Cl 0.5862 0.5751 0.8051; Cl 0.0729 0.9303 0.1902; Cl 0.5729 0.0697 0.3098; Cl 0.9271 0.0697 0.8098; Cl 0.4271 0.9303 0.6902"}, "phonons": {"atoms_in_the_supercell": 40, "highest_in_cm⁻¹_with_no_LO–TO_splitting": 487, "zero_point_energy_in_eV_an_atom": 0.033, "entropy_at_298_K_in_J/K_a_mole_of_formula_units": 204.9}}, "Kohn–Sham_gap_in_eV_on_the_k-mesh,_which_can_miss_the_band_edges_or_a_crossing": {"rev-vdW-DF2": 0.0, "r²SCAN+rVV10": 0.4, "optB88-vdW": 0.0, "RPBE": 0.0}, "moments_in_μB": {"rev-vdW-DF2": {"largest_on_an_atom": 0.95, "net_a_formula_unit": 1.0}, "r²SCAN+rVV10": {"largest_on_an_atom": 0.96, "net_a_formula_unit": 1.0}, "optB88-vdW": {"largest_on_an_atom": 0.95, "net_a_formula_unit": 1.0}, "RPBE": {"largest_on_an_atom": 0.96, "net_a_formula_unit": 1.0}}, "doubts": ["Only collinear magnetic orders that fit this cell were searched. Without a U these functionals describe such a salt's open d shells poorly."], "run_times": ["rev-vdW-DF2 relaxation of a crystal (20 atoms): 44 s on 16 vCPUs (Intel Xeon).", "rev-vdW-DF2 single point, with a search for lower electronic states (20 atoms): 86 s on 16 vCPUs (Intel Xeon).", "r²SCAN+rVV10 single point, with a search for lower electronic states (20 atoms): 122 s on 16 vCPUs (Intel Xeon).", "optB88-vdW single point, with a search for lower electronic states (20 atoms): 72 s on 16 vCPUs (AMD EPYC).", "RPBE single point, with a search for lower electronic states (20 atoms): 81 s on 16 vCPUs (Intel Xeon).", "rev-vdW-DF2 forces for phonopy's finite displacements, in the DFT code (40 atoms): 293 s on 16 vCPUs (AMD EPYC)."]}